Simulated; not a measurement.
{"property": "segregation of a dopant, solute or vacancy to a planar fault", "host": "GaP", "host_structure": "zinc-blende", "fault": "intrinsic stacking fault on (1 1 1)", "guest": "Zr on a site of Ga, at a charge of +1", "series": ["Guests on sites of Ga at the intrinsic stacking fault on (1 1 1) in zinc-blende GaP"], "definition": "A segregation energy is that of the cell with the guest at a site, less that with it at the reference, 12.2 Å from the fault's middle. A negative one means that the fault binds the guest. The cell has a uniform background of opposite charge, and no free carriers. The record is for this charge alone, which needn't be the stable one. The fault is polar: in r²SCAN an electron's potential energy steps by −0.003 eV across it, as the height rises towards the cation face. So a positive guest lies 0.003 eV higher anywhere above the fault, until free carriers screen the step. Its energies are shifted to count from the crystal on the other side, with the repeated cell's own field taken out. Every method takes r²SCAN's step, so they agree more than they otherwise would. ", "method": "r²SCAN in VASP 6.6.1, with plane waves and PAW, in a fixed periodic cell of 192 sites, in which the faults lie 25 Å apart and the guest 13.4 Å from its images. The learned potential PET-MAD, which knows no charge, relaxed 24 starts, with the guest or its neighbours pushed off each site. r²SCAN relaxed every atom, from each ideal site, shaken and without symmetry. It took the PAW files P, Ga and Zr_sv, and our own optimiser moved the atoms. Any Bader charges are critic2's, on VASP's grid, and any moments are within the PAW spheres. The plane waves had a cutoff of 350 eV, with Gaussian smearing of 0.01 eV, and energies are taken to zero width. The k-mesh was 2×2×1, shifted off Γ. Each final structure was run with and without spin, unless it had closed shells and a gap of over 0.4 eV, and the lower state kept. HSE06 and PBEsol repeated the main sites as single points on r²SCAN's structures, at 350 and 350 eV. The structures were scaled by 1.001 for PBEsol, which brings the pure host to that functional's own volume. HSE06 began from r²SCAN's spin, at the one k-point (¼, ¼, ¼) and with a coarser grid for the orbitals, and its energies add r²SCAN's change from those to its own mesh and grid. There is no spin–orbit coupling, and no vibration or temperature. Neighbours are listed out to 2.89 Å, or to 1.22 times the nearest one's distance if that is more. The clean fault's and the perfect crystal's values are from smaller cells, with their own meshes and cutoffs. VASP's warning BRMIX is harmless where it comes from starting a charged cell with neutral atoms' densities.", "known_errors": "No segregation energy has been checked against a measurement. Wider or longer cells moved ten guests' energies by 0.003 eV (3%) on average, and at most by 0.019. A search with about three times the starts, and harder shakes, changed one of 32 cases drawn at random by over 0.01 eV: an interstitial H, by 0.08. None of those guests had a lone pair. Any checks and tests that are quoted were made in another program, our DFT code, on like cells. On 33 cases in semiconductors, the two programs' segregation energies differed on average by 0.005 eV (2%) in r²SCAN and 0.004 (2%) in HSE06, and at most by 0.04 of 1.5 eV.", "segregation_energy_on_the_site_nearest_the_fault's_middle_eV": {"r2SCAN": -0.151, "HSE06": -0.138, "PBEsol": -0.148}, "agreement": "The methods agree on the sign. They span 0.013, or 9% of their mean size.", "sites": [{"height_ang": 0.4, "segregation_energy_eV": {"r2SCAN": -0.151, "HSE06": -0.138, "PBEsol": -0.148}, "r2SCAN": {"without_the_guest": {"stacking": "hexagonal", "neighbours_ang": "3 P at 2.369, 1 P at 2.377"}, "neighbours_ang": "3 P at 2.513, 1 P at 2.517", "move_off_the_site_ang": 0.07, "bader_charge_e": 1.8, "gap_on_a_mesh_that_misses_the_band_edges_eV": 1.4}}, {"height_ang": -2.78, "segregation_energy_eV": {"r2SCAN": -0.079, "HSE06": -0.073, "PBEsol": -0.084}, "r2SCAN": {"without_the_guest": {"stacking": "hexagonal", "neighbours_ang": "3 P at 2.369, 1 P at 2.377"}, "neighbours_ang": "1 P at 2.499, 3 P at 2.512", "move_off_the_site_ang": 0.01, "bader_charge_e": 1.8, "gap_on_a_mesh_that_misses_the_band_edges_eV": 1.4}}, {"height_ang": 3.57, "segregation_energy_eV": {"r2SCAN": -0.086}, "r2SCAN": {"without_the_guest": {"stacking": "cubic", "neighbours_ang": "4 P at 2.368"}, "neighbours_ang": "3 P at 2.510, 1 P at 2.528", "move_off_the_site_ang": 0.09, "bader_charge_e": 1.8, "gap_on_a_mesh_that_misses_the_band_edges_eV": 1.31}}, {"height_ang": -5.94, "segregation_energy_eV": {"r2SCAN": -0.003}, "r2SCAN": {"without_the_guest": {"stacking": "cubic", "neighbours_ang": "4 P at 2.367"}, "neighbours_ang": "4 P at 2.509", "move_off_the_site_ang": 0.0, "bader_charge_e": 1.8, "gap_on_a_mesh_that_misses_the_band_edges_eV": 1.3}}, {"height_ang": 9.88, "segregation_energy_eV": {"r2SCAN": 0.002}, "r2SCAN": {"without_the_guest": {"stacking": "cubic", "neighbours_ang": "4 P at 2.367"}, "neighbours_ang": "4 P at 2.510", "move_off_the_site_ang": 0.0, "bader_charge_e": 1.8, "gap_on_a_mesh_that_misses_the_band_edges_eV": 1.26}}, {"height_ang": -12.25, "role": "the reference", "stands_at_eV": 0.0, "r2SCAN": {"without_the_guest": {"stacking": "cubic", "neighbours_ang": "4 P at 2.367"}, "neighbours_ang": "4 P at 2.510", "move_off_the_site_ang": 0.01, "bader_charge_e": 1.8, "gap_on_a_mesh_that_misses_the_band_edges_eV": 1.25}}], "clean_fault_r2SCAN": {"energy_mJ_per_m2": 45.1, "expansion_along_the_normal_ang": 0.031, "volume_for_each_site_ang3": 20.44}, "perfect_crystal_r2SCAN": {"space_group": "F-43m (216)", "unstrained_cell_to_which_the_indices_refer": {"a_ang": 5.466, "b_ang": 5.466, "c_ang": 5.466, "alpha": 90.0, "beta": 90.0, "gamma": 90.0}, "bulk_modulus_at_fixed_shape_and_sites_GPa": 91, "unstrained_gap_on_its_own_denser_mesh_eV": 1.9}, "structures_r2SCAN": {"about": "The atoms are those nearest the guest, in Å from it, with z along the fault's normal.", "cell_ang": [[11.596, -6.695, 0.0], [0.0, 13.39, 0.0], [0.0, 0.0, 25.28]], "at_a_height_of_0.4_ang": ["Zr 0.000 0.000 0.000", "P 0.002 2.389 -0.778", "P -2.070 -1.195 -0.776", "P 2.071 -1.194 -0.777", "P 0.001 0.000 2.517", "P 0.001 0.000 -3.884", "Ga -1.962 -1.134 -3.167", "Ga 0.002 2.268 -3.168", "Ga 1.965 -1.134 -3.168", "Ga -1.951 -3.415 0.085", "Ga -1.979 3.399 0.085", "Ga 1.983 3.398 0.085", "Ga -3.934 0.017 0.085", "Ga 3.935 0.017 0.085", "Ga 1.955 -3.415 0.085", "Ga -1.970 -1.138 3.264", "Ga 0.002 2.276 3.263", "Ga 1.973 -1.138 3.263"], "at_the_reference": ["Zr 0.000 0.000 0.000", "P -0.001 0.000 2.509", "P 2.046 1.182 -0.844", "P -0.001 -2.363 -0.844", "P -2.047 1.182 -0.845", "Ga 3.924 -0.017 0.011", "Ga 1.947 3.408 0.011", "Ga -1.978 -3.390 0.011", "Ga 1.977 -3.391 0.011", "Ga -3.925 -0.017 0.011", "Ga -1.949 3.408 0.011", "Ga 1.979 -1.142 3.200", "Ga -1.980 -1.142 3.200", "Ga -0.001 2.286 3.200", "Ga 1.949 1.126 -3.232", "Ga 0.000 -2.251 -3.232", "Ga -1.950 1.125 -3.232"]}, "run_times": ["r²SCAN relaxation of the perfect crystal, in VASP (2 atoms): 101 s on 16 vCPUs (AMD EPYC).", "r²SCAN relaxation of a fault, with single points of it and of the perfect crystal, in VASP, 2 runs (16 to 28 atoms): 379 to 705 s each on 32 vCPUs (AMD EPYC).", "a search of a guest's sites and forms on the learned potential PET-MAD (192 atoms): 117 s on 16 vCPUs (AMD EPYC).", "r²SCAN runs of the wide cell without a guest, in VASP, 2 runs (192 atoms): 523 to 2,044 s each on 32 vCPUs (AMD EPYC).", "r²SCAN relaxation and single point of a guest at one site, in VASP, 6 runs (192 atoms): 1,086 to 2,568 s each on 32 vCPUs (AMD EPYC, Intel Xeon).", "HSE06 single points on r²SCAN's structures, in VASP, 3 runs (192 atoms): 1,778 to 1,827 s each on 32 vCPUs (AMD EPYC).", "PBEsol search for the perfect crystal's volume, in VASP (2 atoms): 11 s on 16 vCPUs (AMD EPYC).", "PBEsol single points on r²SCAN's structures, in VASP, 3 runs (192 atoms): 211 to 361 s each on 32 vCPUs (AMD EPYC)."]}